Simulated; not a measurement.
{"property": "cleavage with guests", "host": "Fe", "host_structure": "bcc", "plane": "(1 1 0)", "guest": "Cu on Fe sites", "coverage": "4.55 per nm², which is 1 in 4 of the plane's own cells", "series": ["The cleavage of bcc Fe on (1 1 0), with guests on Fe sites, 1 in 4 cells", "The cleavage of bcc Fe on (1 1 0), with Cu on Fe sites"], "definition": "The guests lie in an ordered sheet at the cut. The work of separation is the energy to part the crystal at a cut, per unit area, and so is the sum of the two new faces' energies. The rigid one moves the two sides apart with no atom relaxed, and the traction is its slope with the opening. The relaxed work's change for each guest is the guest's energy on the new face less that in the crystal, which is the segregation energy in Rice and Wang's theory of embrittlement. A negative one weakens the crystal. The number of guests is fixed, as in a fast fracture, and every cell is neutral. The relaxed work takes them from their lowest form in the crystal to their lowest on a face, and the rigid one parts the crystal as it has relaxed around them. The rigid values are those of one cut. The cut one layer further along, or one that leaves the guests on the other half, can be weaker. Other defects of the same atoms in the crystal, such as an interstitial guest beside a vacancy, weren't searched, and may be lower. The z axis is the plane's normal, so a slab's upper face is (1 1 0).", "method": "PBEsol in VASP 6.6.1 (a patched build), on 28 sites that are 13.8 Å thick, in a cell of 4.83 × 4.83 Å at 109°, with about 12.5 Å of vacuum once they're apart. The learned potential PET-OMat ranked the plane's cuts, of which PBEsol's lowest was taken, and searched the clean faces for a reconstruction in this cell. It then relaxed the guest from the faces' outermost Fe sites, and from each sort of Fe site in the crystal, in 22 relaxations. PBEsol relaxed the lowest forms, and every value and structure here is DFT's. In the crystal the plane's lattice and the cell's lean were held, and its height relaxed on the coarser mesh, so the traction at no opening isn't quite zero. The guest was given no moment of its own in its relaxations. Proposed forms in which a layer peels off, or a whole dense plane of a clean face slides onto other sites, were left out, since in a metastable crystal they begin another phase. The slab's middle, with 4 of its atoms, was held as in the crystal. The rest was relaxed on 32 k-points, and the energy is on 100 k-points, with Methfessel–Paxton smearing of 0.16 eV and, where its faces differ, a dipole correction. A relaxation had that only if the slab has a gap and its two vacuum levels differ by over 1 eV. The closed cell has the same points in the plane, and its cut was opened by lengthening its third vector, with fewer points along that as it opens, which can move the curve's tail by up to 3% of the work. All values are from plane waves to 600 eV and the PAW datasets Fe_sv_GW and Cu_GW. Stresses were corrected for the basis's Pulay stress. The runs had collinear spin, from a ferromagnetic start. r²SCAN, RPBE and r²SCAN+rVV10 repeated the key energies, and the traction at PBEsol's peak, as single points on its structures, strained to their own lattices, but for r²SCAN+rVV10, which is on r²SCAN's. The other functionals had the starting moments of PBEsol's magnetic states, and tried no others. Bader's charges are from critic2. Neighbours are listed out to 2.95 Å, or to 1.22 times the nearest one's distance if that is more, and gaps are those on the k-mesh. There is no spin–orbit coupling, zero-point motion or temperature.", "known_errors": "On the cases calculated so far, the main method missed its check against published measurements, most of them taken from abstracts or at second hand: against solutes' measured enthalpies of segregation to elements' surfaces, the sign was right in 63 of 69. The size was off by 85% (0.33 eV) at the median of 30, and typically 1.7 times the measured one, and the order was right in 87% of the pairs whose measurements differ by over 30%. In a few tests, a finer k-mesh, a thicker slab or single points in a second code, our DFT code, moved a guest's change in the relaxed work by about 0.01 eV, or under 1% of its cell's work. A harder search of 9 random cases moved none by over 0.01 eV. Those forms are included, but a face, or a guest on a site, may have a lower one too. The changes in the rigid work and the traction depend far more on the guest's form, and on how it lies to the cut: with N in AlN, two equally low forms give the first as 0.0 and −1.0 eV. r²SCAN overstates ferromagnetic metals' moments, so PBEsol is the main method here.", "change_in_the_relaxed_work_eV_per_guest": {"PBEsol": -0.69, "r2SCAN": -0.62, "RPBE": -0.67, "r2SCAN+rVV10": -0.64}, "agreement_on_that_change": "The methods agree on the sign. They span 0.07 eV, or 11% of their mean size.", "change_in_the_relaxed_work_percent": {"PBEsol": -8.6, "r2SCAN": -8.4, "RPBE": -10.4, "r2SCAN+rVV10": -7.7}, "change_in_the_rigid_work_eV_per_guest": {"PBEsol": -0.68, "r2SCAN": -0.61, "RPBE": -0.67, "r2SCAN+rVV10": -0.62}, "change_in_the_peak_traction_percent": {"PBEsol": -9.5, "r2SCAN": -11.1, "RPBE": -11.4, "r2SCAN+rVV10": -10.7}, "agreement_on_the_traction's_change": "The methods agree on the sign. They span 1.9 percentage points, or 18% of their mean size.", "relaxed_work_of_separation_J_per_m2": {"with_guests": {"PBEsol": 5.38, "r2SCAN": 4.66, "RPBE": 3.96, "r2SCAN+rVV10": 5.27}, "clean": {"PBEsol": 5.89, "r2SCAN": 5.09, "RPBE": 4.42, "r2SCAN+rVV10": 5.71}}, "peak_traction_GPa": {"with_guests": {"PBEsol": 36.6, "r2SCAN": 29.4, "RPBE": 26.7, "r2SCAN+rVV10": 31.2}, "clean": {"PBEsol": 40.4, "r2SCAN": 33.1, "RPBE": 30.2, "r2SCAN+rVV10": 34.9}}, "cut": {"bonds_broken_in_the_cell": "8 Fe–Fe of 2.41 Å, 8 Fe–Fe of 2.79 Å", "outermost_atoms": "4 Fe on both faces", "gap_between_its_atomic_planes_ang": 1.97}, "perfect_crystal_PBEsol": {"space_group": "Im-3m (229)", "conventional_cell_to_which_the_indices_refer": {"a_ang": 2.788}, "atoms": [{"element": "Fe", "neighbours_ang": "8 Fe at 2.415, 6 Fe at 2.788", "bader_charge_e": 0.0, "moment_muB": 2.11}]}, "guest_in_the_crystal_PBEsol": {"distance_from_the_cut's_middle_ang": 0.99, "neighbours_ang": "4 Fe at 2.415, 4 Fe at 2.441, 4 Fe at 2.777, 2 Fe at 2.788", "bader_charge_e": -0.24, "moment_muB": 0.1, "expansion_along_the_normal_ang": 0.03, "starts_on_the_coarser_mesh": [{"start": "one of the search's", "ended": "as the one given"}], "structure": {"cell_ang": [[4.829, 0.0, 0.0], [-1.61, 4.553, 0.0], [-0.805, -1.138, 13.83]], "atoms_ang": ["Fe 0.812 1.149 1.007", "Fe 1.610 2.277 2.982", "Fe 2.415 3.416 4.941", "Fe 3.218 4.552 6.913", "Fe 4.024 5.691 8.872", "Fe 4.821 6.819 10.847", "Fe -0.009 3.421 0.980", "Fe 0.805 4.554 2.963", "Fe 1.610 5.691 4.944", "Fe 2.414 6.829 6.910", "Fe 3.219 7.967 8.891", "Fe 4.033 9.099 10.874", "Fe 4.829 10.244 12.842", "Fe 3.228 1.132 0.980", "Fe 4.025 2.277 2.963", "Fe 4.829 3.415 4.944", "Fe 5.634 4.552 6.910", "Fe 6.438 5.691 8.891", "Fe 7.235 6.835 10.874", "Fe 8.048 7.967 12.842", "Fe 2.407 3.404 1.007", "Fe 3.220 4.553 2.970", "Fe 4.024 5.690 4.941", "Fe 4.830 6.830 6.913", "Fe 5.634 7.967 8.884", "Fe 6.446 9.117 10.847", "Fe 7.244 10.244 12.842", "Cu 5.634 7.967 12.842"]}}, "guest_on_a_face_PBEsol": {"face": "upper", "height_over_the_host's_outermost_atom_ang": 0.0, "neighbours_ang": "4 Fe at 2.415, 2 Fe at 2.428, 2 Fe at 2.765, 2 Fe at 2.788", "bader_charge_e": -0.3, "moment_muB": 0.13, "work_function_eV": {"upper_face": 4.86, "lower_face": 4.96}, "moment_muB_per_cell": 60.12, "starts_on_the_coarser_mesh": [{"start": "one of the search's", "ended": "as the one given"}], "structure": {"cell_ang": [[4.829, 0.0, 0.0], [-1.61, 4.553, 0.0], [0.0, 0.0, 24.3]], "atoms_ang": ["Fe 0.804 1.138 6.281", "Fe 1.609 2.276 8.241", "Fe 2.414 3.415 10.208", "Fe 3.219 4.553 12.164", "Fe 4.024 5.691 14.120", "Fe 4.819 6.816 16.091", "Fe -0.001 3.415 6.285", "Fe 0.804 4.553 8.236", "Fe 1.609 5.691 10.211", "Fe 2.414 6.829 12.164", "Fe 3.219 7.968 14.128", "Fe 4.037 9.096 16.113", "Fe 4.828 10.244 18.070", "Fe 3.219 1.138 6.285", "Fe 4.023 2.277 8.236", "Fe 4.828 3.415 10.211", "Fe 5.633 4.553 12.164", "Fe 6.438 5.691 14.128", "Fe 7.230 6.839 16.113", "Fe 8.048 7.968 18.070", "Fe 2.414 3.415 6.278", "Fe 3.219 4.553 8.241", "Fe 4.024 5.691 10.206", "Fe 4.828 6.829 12.164", "Fe 5.633 7.968 14.124", "Fe 6.447 9.119 16.091", "Fe 7.243 10.244 18.045", "Cu 5.633 7.968 18.068"]}}, "clean_slab_PBEsol": {"work_function_eV": 4.96, "moment_muB_per_cell": 61.67, "largest_move_from_the_crystal's_sites_ang": 0.02}, "rigid_opening_with_guests_PBEsol": {"columns": ["opening_ang", "energy_J_per_m2", "traction_GPa", "largest_moment_muB"], "rows": ["0 | 0.0 | 0.49 | 2.19", "0.25 | 0.426 | 28.6 | 2.36", "0.45 | 1.093 | 35.9 | 2.47", "0.55 | 1.459 | 36.6 | 2.52", "0.65 | 1.824 | 35.9 | 2.56", "0.9 | 2.678 | 31.2 | 2.62", "1.4 | 3.939 | 19.2 | 2.66", "2.2 | 4.923 | 6.89 | 2.67", "apart | 5.396 | – | 2.66"]}, "rigid_opening_clean_PBEsol": {"columns": ["opening_ang", "energy_J_per_m2", "traction_GPa", "largest_moment_muB"], "rows": ["0 | 0.0 | 0.29 | 2.11", "0.25 | 0.443 | 30.4 | 2.24", "0.45 | 1.163 | 39.3 | 2.31", "0.56 | 1.605 | 40.4 | 2.34", "0.65 | 1.967 | 39.9 | 2.36", "0.9 | 2.915 | 34.7 | 2.41", "1.4 | 4.304 | 20.9 | 2.45", "2.2 | 5.369 | 7.44 | 2.46", "apart | 5.894 | – | 2.43"]}, "run_times": ["PBEsol relaxation of the crystal, in VASP (1 atoms): 169 s on 16 vCPUs (AMD EPYC).", "a search of cuts and their faces on the learned potential PET-OMat (7 atoms): 67 s on 16 vCPUs (AMD EPYC).", "PBEsol relaxation of a slab, in VASP (7 atoms): 270 s on 16 vCPUs (AMD EPYC).", "PBEsol relaxation of a slab, from a shake, in VASP (7 atoms): 557 s on 16 vCPUs (AMD EPYC).", "a search of faces in a wider cell on the learned potential PET-OMat (28 atoms): 233 s on 16 vCPUs (AMD EPYC).", "PBEsol relaxation of a slab, in VASP, 2 runs (28 atoms): 2,000 to 4,979 s each on 32 vCPUs (AMD EPYC).", "PBEsol relaxation of a slab, from a shake, in VASP (28 atoms): 5,585 s on 32 vCPUs (AMD EPYC).", "a search of a guest's sites on the learned potential PET-OMat (28 atoms): 52 s on 16 vCPUs (AMD EPYC).", "PBEsol single point of the closed cell, in VASP, 3 runs (28 atoms): 568 to 5,199 s each on 32 vCPUs (AMD EPYC, Intel Xeon).", "PBEsol single point of a slab, in VASP, 4 runs (28 atoms): 3,114 to 5,365 s each on 32 vCPUs (AMD EPYC, Intel Xeon).", "PBEsol single point of a partly opened cut, in VASP, 14 runs (28 atoms): 2,906 to 5,989 s each on 32 vCPUs (AMD EPYC, Intel Xeon).", "r²SCAN relaxation of the crystal, in VASP (1 atoms): 167 s on 16 vCPUs (AMD EPYC).", "r²SCAN single point of the closed cell, in VASP, 2 runs (28 atoms): 4,666 to 5,014 s each on 32 vCPUs (AMD EPYC).", "r²SCAN single point of a slab, in VASP, 4 runs (28 atoms): 3,963 to 8,960 s each on 32 vCPUs (AMD EPYC, Intel Xeon).", "r²SCAN single point of a partly opened cut, in VASP, 2 runs (28 atoms): 6,422 to 9,163 s each on 32 vCPUs (AMD EPYC).", "RPBE relaxation of the crystal, in VASP (1 atoms): 84 s on 16 vCPUs (AMD EPYC).", "RPBE single point of the closed cell, in VASP, 2 runs (28 atoms): 3,640 to 5,630 s each on 32 vCPUs (AMD EPYC).", "RPBE single point of a slab, in VASP, 4 runs (28 atoms): 3,108 to 11,173 s each on 32 vCPUs (AMD EPYC, Intel Xeon).", "RPBE single point of a partly opened cut, in VASP, 2 runs (28 atoms): 3,401 to 5,280 s each on 32 vCPUs (AMD EPYC, Intel Xeon).", "r²SCAN+rVV10 single point of the closed cell, in VASP, 2 runs (28 atoms): 4,700 to 4,925 s each on 32 vCPUs (AMD EPYC, Intel Xeon).", "r²SCAN+rVV10 single point of a slab, in VASP, 4 runs (28 atoms): 5,366 to 7,501 s each on 32 vCPUs (AMD EPYC, Intel Xeon).", "r²SCAN+rVV10 single point of a partly opened cut, in VASP, 2 runs (28 atoms): 6,588 to 8,282 s each on 32 vCPUs (AMD EPYC).", "PBEsol relaxation of the crystal with its guest, in VASP (28 atoms): 1,651 s on 32 vCPUs (Intel Xeon)."]}